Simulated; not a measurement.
{"guest": "O", "face": "Rh(100)", "about": "O on the face and between the atoms under it. That bears on whether it gathers at the face of a growing film of Rh, or is buried in it.", "coverage": "9 O atoms in the cell, or 15.5 on each nm²", "method": "Plane-wave PAW DFT in VASP 6.6.1, with its usual datasets at 450 eV. rev-vdW-DF2 made the structures, from the proposals of the learned potential PET-MAD. RPBE, BEEF-vdW and r²SCAN+rVV10 are single points on those, with all lengths scaled to each one's own lattice. The face is an ideal one, in a small cell with no other defect, and energies are electronic unless they say otherwise. The slab is Rh48, 9.4 Å thick with its lowest 16 atoms held, in a cell of 0.58 nm² by 23 Å. Its k-mesh is 3×3 for structures and 5×5 for energies, which are extrapolated from a Gaussian smearing of 0.2 eV, and have a dipole correction. The slab's runs have no spin, and each state was tested for a magnet from one start in rev-vdW-DF2. Against rev-vdW-DF2's, lengths are +1.2% in RPBE, +1.2% in BEEF-vdW, -0.3% in r²SCAN+rVV10. A depth is measured from the surface that a ball of radius 4 Å traces as it rolls over the film's nuclei. An atom is on the face where that is negative, shallow down to 2.15 Å, and deep from there to 4.3 Å.", "search": "PET-MAD relaxed 64 layers on the lone atom's sites, and DFT 2 of them.", "outcome": "No layer was found that both stays on the face as separate atoms and leaves the film's atoms on their sites, so no guest was taken under. In rev-vdW-DF2 the starts ended 2 with one of the film's atoms moved by over 1.5 Å. In the lowest, the guests' depths are -1.7, -1.4, -1.4, -1.3, -1.2, -0.8, -0.7, -0.4 and 0.5 Å, and a film atom has moved by 2.8 Å.", "run_times": ["rev-vdW-DF2 single points on a crystal at several volumes in VASP (1 atoms): 361 s on 16 vCPUs (AMD EPYC).", "RPBE single points on a crystal at several volumes in VASP (1 atoms): 28 s on 16 vCPUs (Intel Xeon).", "BEEF-vdW single points on a crystal at several volumes in VASP (1 atoms): 242 s on 16 vCPUs (Intel Xeon).", "r²SCAN+rVV10 single points on a crystal at several volumes in VASP (1 atoms): 82 s on 16 vCPUs (AMD EPYC).", "a search with the learned potential PET-MAD, 2 runs (48 to 57 atoms): 43 to 289 s each on 16 vCPUs (AMD EPYC).", "rev-vdW-DF2 relaxation of a slab in VASP, with the learned potential PET-MAD choosing the steps, 4 runs (48 to 57 atoms): 665 to 6,158 s each on 16 vCPUs (AMD EPYC, Intel Xeon).", "rev-vdW-DF2 single point on a slab in VASP, with Bader's charges by critic2 (48 atoms): 1,003 s on 16 vCPUs (AMD EPYC).", "RPBE, BEEF-vdW and r²SCAN+rVV10 single points on a slab in VASP (48 atoms): 4,822 s on 16 vCPUs (AMD EPYC).", "rev-vdW-DF2 test for spin in VASP (48 atoms): 4,755 s on 16 vCPUs (AMD EPYC).", "rev-vdW-DF2 relaxation of a molecule, and its single points in four functionals, in VASP, 2 runs (2 to 3 atoms): 132 to 209 s each on 16 vCPUs (AMD EPYC)."]}